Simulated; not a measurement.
{"material": "C2/c Bi₂Se₃O₁₀(110) on P-4m2 Ga₂AsP(100) [zincblende (110)]", "family": "junctions of semiconductors and insulators", "design": {"substrate": "Ga2AsP", "film": "Bi2Se3O10", "fit": 1}, "method": "One abrupt interface between two stoichiometric slabs in vacuum, at 0 K, with the film strained to the substrate. Indices are on the axes of each space group's standard setting. Each crystal was relaxed beforehand in r²SCAN+rVV10 in VASP. The learned potential PET-MAD ranked its faces and endings, and with D3 chose the arrangement, and but for magnetic metals and some other magnets set the film's thinning and inner displacements and each slab's far face, which DFT holds as they are. r²SCAN+rVV10 in our DFT code (PAW, 480 eV, dipole correction) relaxed up to 6 Å on each side of the interface, and the same atoms of each slab alone, for up to three pairs of endings. The values are those of the pair with the highest work of separation less the cost of its two cuts, which is the potential's less what the bare slabs gain in DFT. Band edges are those of the unstrained bulk crystals in HSE06, plus any spin–orbit shift, lined up by the atoms' potentials in each slab's middle, and followed to the interface along any field there. The spin–orbit shifts of Bi₂Se₃O₁₀ are HSE06's own, on that build. They're how far the whole zone's edges move, against the mean potential, when the coupling is turned on. The spin–orbit shifts of Ga₂AsP are from r²SCAN in VASP.", "check_against_measurements": {"summary": "The valence offsets were compared with published measurements on 103 pairs, whatever face was measured, and the conduction offsets on 40, many of them derived from measured gaps. They were 0.91 and 0.93 eV off (root mean square). Half of the valence offsets were within 0.38 eV, but 19 missed by over 1 eV, and the worst by 3.9 eV. Sorted afterwards, those with a face that is said to be made neutral by a partly filled plane, or with a warning of a field, did no better than predicting no change, and those with a gap of over 6 eV were about 1.2 eV off. The work and the dipole are unchecked. About a fifth of the library was added after this comparison: most of its magnets, ordered alloys and semimetals, every crystal of over 24 atoms, and those with Pr, Nd or a noble gas.", "properties": {"valence offset": {"bar": "missed, with a mean error in a change of 0.92 eV, against a bar of 0.35 and 1.76 for predicting no change", "least_change_taken_as_resolved": "0.95 eV"}, "conduction offset": {"bar": "missed, with a mean error in a change of 0.70 eV, against a bar of 0.35 and 1.42 for predicting no change", "least_change_taken_as_resolved": "0.95 eV"}}}, "known_limit": "Our DFT code often warns that a k-mesh, which is shifted off Γ, lacks the crystal's symmetry. For 107 bulk crystals with that warning, the HSE06 gaps were within 0.1 eV of VASP's. Its effect on the slabs is untested.", "warnings": ["Under this face, Ga₂AsP's ordered cell has planes with unlike shares of As and P, where a random alloy's are alike. So its bare levels and the values belong to this ordering and ending, and needn't be the alloy's.", "Ga₂AsP is a small ordered cell, which stands for a crystal whose mixed atoms are usually disordered. Its gap and band edges may differ from a random one's by a few tenths of an eV.", "Only those faces of Bi₂Se₃O₁₀ that have small cells were tried, so it may have one of lower energy.", "Nothing tests how far the two crystals would react in time, or whether this interface could be grown. Other faces, endings or oxygen contents can give very different values."], "caution": "Some of these results are doubtful; see the notes after them.", "substrate": {"formula": "Ga2AsP", "space_group": "P-4m2", "lattice_lengths_A": [3.912, 3.912, 5.561], "face": "(100)", "cells_in_the_ending": 1, "outer_planes_before_relaxing": "GaP, GaAs at 2.0 Å", "on_the_relaxed_bare_face": "each element's outermost atom lies at a depth of 0.0 Å for P, 0.5 Å for Ga and 2.1 Å for As", "hse06_gap_eV": 1.76, "r2scan_rvv10_gap_without_spin_orbit_coupling_eV": 1.45, "spin_orbit_coupling_included": true, "bare_ionisation_energy_eV": 5.4, "bare_electron_affinity_eV": 3.64}, "film": {"formula": "Bi2Se3O10", "space_group": "C2/c", "lattice_lengths_A": [15.754, 7.417, 8.029], "face": "(110)", "cells_in_the_ending": 1, "outer_planes_before_relaxing": "O, O at 0.3 Å, Se at 0.6 Å, O at 1.0 Å (the cut goes through a plane of O₂, and leaves it partly filled, with O)", "on_the_relaxed_bare_face": "each element's outermost atom lies at a depth of 0.0 Å for O, 0.4 Å for Se and 1.6 Å for Bi", "note": "The lattice lengths are the unstrained crystal's, and the bare levels the strained film's.", "hse06_gap_eV": 4.45, "r2scan_rvv10_gap_without_spin_orbit_coupling_eV": 3.95, "spin_orbit_coupling_included": true, "bare_ionisation_energy_eV": 8.14, "bare_electron_affinity_eV": 3.69}, "fit": "2 cells of Bi₂Se₃O₁₀(110) on 6 of Ga₂AsP(100), with [1-12] along [021], in 130.5 Å² and 324 atoms; the film is strained by +4.0% and −4.2% in the plane and +0.7% along its normal", "values": {"valence_offset_eV": -2.7, "conduction_offset_eV": -0.01, "work_of_separation_J_per_m2": 0.48, "shortest_distance_across_A": 1.95, "interface_dipole_eV": 0.04, "alignment": "between types I and II, as the two conduction edges are nearly level"}, "standard_errors": {}, "definitions": {"valence_offset_eV": "The film's valence edge less the substrate's.", "conduction_offset_eV": "The film's conduction edge less the substrate's.", "work_of_separation_J_per_m2": "The energy to part the interface into two relaxed slabs, with the film still strained.", "shortest_distance_across_A": "The shortest distance between an atom of the substrate and one of the film.", "interface_dipole_eV": "How far joining raises the film's levels against the substrate's, from where a common vacuum level puts them."}, "search": ["the learned potential PET-MAD, with D3's dispersion, relaxed 32 placings of 2 pairs of endings, and has a work of separation of 0.46 J/m² for this one", "Ga₂AsP ends, before relaxing and in one cell of its face, in GaP, GaAs at 2.0 Å", "Bi₂Se₃O₁₀ ends, before relaxing and in one cell of its face, in O, O at 0.3 Å, Se at 0.6 Å, O at 1.0 Å (the cut goes through a plane of O₂, and leaves it partly filled, with O)", "Ga₂AsP's indices are on its ordered cell's axes, and its (100) is the (110) face of its parent zincblende"], "other_endings": ["in the same DFT with Ga₂AsP ending in GaAs, GaP at 2.0 Å, which ranks 0.11 J/m² behind: valence offset −2.39 eV, conduction offset +0.30 eV, dipole +0.36 eV and work of separation 0.37 J/m², with a bare ionisation energy of 5.38 eV for Ga₂AsP and O–Ga nearest across (its joined cell's furthest atom, of O, moved 0.97 Å; less sure, for a rearranged bare slab)"], "bonding": "shortest distance across 1.95 Å (O–Ga, the film's atom first); contacts within 1.17 times their covalent radii and 0.7 Å of both atoms' shortest: O–Ga 3.1 per nm² at 1.95–2.03 Å, Se–P 0.8 per nm² at 2.36 Å, Bi–P 0.8 per nm² at 2.77 Å", "structure": {"cell_A": [[7.824, 5.561, 0.0], [-7.824, 11.122, 0.0], [0.0, 0.0, 57.6]], "symbols": "Ga As Ga P Ga As Ga P Ga As Ga P Ga As Ga P Ga As Ga P Ga As Ga P Ga As Ga P Ga As Ga P Ga As Ga P Ga As Ga P Ga As Ga P Ga As Ga P Ga As Ga P Ga As Ga P Ga As Ga P Ga As Ga P Ga As Ga P Ga As Ga P Ga As Ga P Ga As Ga P Ga As Ga P Ga As Ga P Ga As Ga P Ga As Ga P Ga As Ga P Ga As Ga P Ga As Ga P Ga As Ga P Ga As Ga P Ga As Ga P Ga As Ga P Ga As Ga P Ga As Ga P Ga As Ga P Ga As Ga P Ga As Ga P O O Se O Bi Se O O O O Se O O O Bi Bi O O O Se O O O O Se Bi O Se O O O O Se O Bi Se O O O O Se O O O Bi Bi O O O Se O O O O Se Bi O Se O O O O Se O Bi Se O O O O Se O O O Bi Bi O O O Se O O O O Se Bi O Se O O O O Se O Bi Se O O O O Se O O O Bi Bi O O O Se O O O O Se Bi O Se O O O O Se O Bi Se O O O O Se O O O Bi Bi O O O Se O O O O Se Bi O Se O O O O Se O Bi Se O O O O Se O O O Bi Bi O O O Se O O O O Se Bi O Se O O", "substrate_atoms": 144, "positions_from_the_learned_potential_A": [[-1.96, 10.11, 7.88], [-3.91, 5.73, 7.15], [-3.91, 7.0, 9.27], [-1.95, 8.34, 9.41], [-1.95, 9.71, 11.37], [-3.91, 5.6, 11.31], [-3.91, 7.0, 13.29], [-1.96, 8.34, 13.29], [-1.96, 9.68, 15.25], [3.91, 11.12, 15.25], [-3.91, 7.0, 17.2], [-1.96, 8.34, 17.2], [-1.96, 9.68, 19.16], [3.91, 11.12, 19.16], [-3.91, 7.0, 21.12], [-1.96, 8.34, 21.12], [-1.96, 9.68, 23.07], [3.91, 11.12, 23.07], [-3.89, 7.05, 24.97], [-1.92, 8.34, 25.01], [-1.98, 9.62, 27.04], [-3.88, 5.56, 26.86], [-3.86, 7.29, 28.5], [-1.91, 8.4, 29.07], [5.87, 4.55, 7.88], [-3.91, 11.29, 7.15], [-3.91, 12.56, 9.27], [-1.95, 13.91, 9.41], [-1.95, 15.27, 11.37], [-3.91, 11.16, 11.31], [-3.91, 12.56, 13.29], [-1.96, 13.9, 13.29], [-1.96, 15.24, 15.25], [-3.91, 11.12, 15.25], [-3.91, 12.56, 17.2], [-1.96, 13.9, 17.2], [-1.96, 15.24, 19.16], [-3.91, 11.12, 19.16], [-3.91, 12.56, 21.12], [-1.96, 13.9, 21.12], [-1.96, 15.24, 23.07], [-3.91, 11.12, 23.07], [-3.93, 12.54, 25.07], [-2.01, 13.94, 25.03], [-2.04, 15.2, 27.09], [-3.93, 11.08, 27.02], [-3.95, 12.56, 28.98], [-2.02, 13.94, 29.09], [1.96, 4.55, 7.88], [0.0, 0.17, 7.15], [0.01, 1.43, 9.27], [1.96, 2.78, 9.41], [1.96, 4.15, 11.37], [0.0, 0.04, 11.31], [0.0, 1.44, 13.29], [1.96, 2.78, 13.29], [1.96, 4.12, 15.25], [0.0, 0.0, 15.25], [0.0, 1.44, 17.2], [1.96, 2.78, 17.2], [1.96, 4.12, 19.16], [0.0, 0.0, 19.16], [0.0, 1.44, 21.12], [1.96, 2.78, 21.12], [1.96, 4.12, 23.07], [0.0, 0.0, 23.07], [-0.01, 1.41, 25.1], [1.95, 2.77, 25.05], [1.95, 3.97, 27.15], [-0.06, 16.62, 27.07], [-0.01, 1.45, 28.99], [1.94, 2.76, 29.19], [1.96, 10.11, 7.88], [0.0, 5.73, 7.15], [0.01, 7.0, 9.27], [1.96, 8.34, 9.41], [1.96, 9.71, 11.37], [0.0, 5.6, 11.31], [0.0, 7.0, 13.29], [1.96, 8.34, 13.29], [1.96, 9.68, 15.25], [0.0, 5.56, 15.25], [0.0, 7.0, 17.2], [1.96, 8.34, 17.2], [1.96, 9.68, 19.16], [0.0, 5.56, 19.16], [0.0, 7.0, 21.12], [1.96, 8.34, 21.12], [1.96, 9.68, 23.07], [0.0, 5.56, 23.07], [0.03, 6.97, 25.07], [1.97, 8.33, 24.96], [1.93, 9.77, 26.81], [0.13, 5.61, 27.08], [0.28, 7.33, 28.85], [1.99, 8.88, 28.87], [-5.87, 10.11, 7.88], [0.0, 11.29, 7.15], [0.01, 12.56, 9.27], [-5.86, 8.34, 9.41], [-5.86, 9.71, 11.37], [0.0, 11.16, 11.31], [-0.0, 12.56, 13.29], [1.96, 13.9, 13.29], [-5.87, 9.68, 15.25], [0.0, 11.12, 15.25], [-0.0, 12.56, 17.2], [1.96, 13.9, 17.2], [-5.87, 9.68, 19.16], [0.0, 11.12, 19.16], [-0.0, 12.56, 21.12], [1.96, 13.9, 21.12], [-5.87, 9.68, 23.07], [0.0, 11.12, 23.07], [-0.07, 12.61, 24.99], [1.93, 13.9, 24.98], [-5.9, 9.67, 26.94], [-0.07, 11.11, 26.88], [-0.09, 12.83, 28.53], [1.92, 13.9, 28.88], [-1.96, 4.55, 7.88], [3.91, 5.73, 7.15], [3.92, 7.0, 9.27], [-1.95, 2.78, 9.41], [-1.95, 4.15, 11.37], [3.92, 5.6, 11.31], [3.91, 7.0, 13.29], [5.87, 8.34, 13.29], [-1.96, 4.12, 15.25], [3.91, 5.56, 15.25], [3.91, 7.0, 17.2], [5.87, 8.34, 17.2], [-1.96, 4.12, 19.16], [3.91, 5.56, 19.16], [3.91, 7.0, 21.12], [5.87, 8.34, 21.12], [-1.96, 4.12, 23.07], [3.91, 5.56, 23.07], [3.93, 6.96, 25.08], [-1.94, 2.8, 25.07], [-1.85, 4.26, 26.99], [3.84, 5.54, 27.08], [3.81, 7.48, 28.61], [-1.9, 2.9, 28.91], [6.41, 6.24, 50.45], [1.04, 8.18, 49.9], [0.15, 9.57, 50.06], [3.72, 7.81, 50.07], [4.87, 6.21, 48.88], [4.13, 9.19, 49.19], [2.71, 3.46, 49.26], [5.63, 8.4, 48.65], [0.23, 4.39, 48.43], [-0.01, 9.77, 48.29], [1.86, 4.24, 48.13], [-1.52, 15.54, 47.95], [2.5, 5.78, 48.0], [3.12, 9.08, 47.82], [1.26, 7.85, 47.51], [-0.82, 11.29, 46.82], [5.15, 6.94, 46.62], [-2.25, 13.18, 46.82], [1.86, 3.53, 46.63], [-1.74, 14.73, 46.52], [0.68, 9.35, 45.83], [-0.3, 6.43, 45.74], [2.67, 7.39, 45.58], [4.82, 4.21, 45.64], [4.22, 6.94, 45.14], [3.28, 10.68, 45.0], [4.77, 8.51, 44.57], [0.53, 8.82, 44.18], [-0.09, 12.17, 44.2], [-0.99, 9.54, 43.85], [2.63, 4.16, 43.89], [1.73, 9.88, 43.54], [1.11, 4.88, 43.56], [-3.14, 13.54, 43.17], [-1.68, 3.03, 42.76], [5.24, 3.95, 42.53], [4.5, 6.7, 42.23], [-0.98, 6.21, 42.18], [1.76, 7.19, 41.99], [1.01, 4.35, 41.88], [3.27, 7.31, 41.31], [-0.23, 10.16, 41.25], [3.76, 8.87, 41.12], [4.38, 3.9, 41.05], [2.59, 10.88, 40.78], [0.27, 5.83, 40.31], [-1.52, 4.47, 40.04], [-0.9, 7.83, 39.99], [3.09, 6.55, 39.86], [-0.41, 9.4, 39.79], [1.86, 4.02, 39.22], [1.09, 9.52, 39.11], [3.84, 10.51, 38.91], [6.18, 7.23, 38.87], [-2.39, 4.43, 38.56], [4.54, 5.34, 38.33], [-1.83, 14.31, 37.92], [1.76, 3.49, 37.53], [1.14, 6.84, 37.55], [0.24, 4.21, 37.2], [3.85, 7.17, 37.24], [2.95, 4.55, 36.89], [2.33, 7.89, 36.91], [5.91, 5.43, 36.52], [-0.47, 5.99, 36.12], [6.41, 6.96, 35.89], [-2.24, 4.16, 35.43], [0.24, 9.28, 35.54], [2.9, 10.29, 35.14], [2.22, 7.32, 35.23], [4.4, 10.3, 34.45], [0.7, 4.53, 34.56], [-2.68, 14.77, 34.5], [5.41, 6.9, 34.47], [3.73, 5.49, 34.31], [1.4, 8.76, 33.68], [-0.34, 7.25, 33.66], [0.37, 11.06, 33.3], [4.21, 9.46, 33.03], [0.57, 3.84, 33.07], [2.51, 6.59, 32.67], [2.11, 3.64, 32.56], [5.06, 5.41, 32.26], [-0.54, 4.53, 32.07], [-1.1, 7.45, 32.14], [5.66, 8.01, 31.64], [-0.24, 8.9, 31.8], [2.51, 5.9, 31.07], [1.02, 6.47, 30.51], [3.74, 7.0, 30.48], [-1.42, 9.02, 50.45], [-6.78, 10.96, 49.9], [0.15, 1.23, 50.06], [-4.1, 10.59, 50.07], [-2.95, 8.99, 48.88], [-3.69, 11.98, 49.19], [2.71, 11.81, 49.26], [-2.2, 11.18, 48.65], [0.23, 12.73, 48.43], [-0.01, 1.43, 48.29], [1.86, 12.59, 48.13], [-1.52, 7.2, 47.95], [-5.32, 8.56, 48.0], [-4.7, 11.86, 47.82], [-6.56, 10.63, 47.51], [-0.82, 2.95, 46.82], [-2.68, 9.72, 46.62], [-2.25, 4.83, 46.82], [1.86, 11.87, 46.63], [-1.74, 6.39, 46.52], [0.68, 1.01, 45.83], [-0.3, 14.77, 45.74], [-5.15, 10.17, 45.58], [-3.0, 6.99, 45.64], [-3.61, 9.72, 45.14], [3.28, 2.33, 45.0], [-3.06, 11.29, 44.57], [0.53, 0.48, 44.18], [-0.09, 3.83, 44.2], [6.84, 6.76, 43.85], [2.63, 12.5, 43.89], [1.73, 1.53, 43.54], [1.11, 13.22, 43.56], [-3.14, 5.19, 43.17], [-1.68, 11.37, 42.76], [-2.58, 6.73, 42.53], [-3.32, 9.48, 42.23], [-0.98, 14.55, 42.18], [-6.06, 9.97, 41.99], [1.01, 12.69, 41.88], [-4.56, 10.09, 41.31], [-0.23, 1.82, 41.25], [-4.06, 11.66, 41.12], [-3.45, 6.68, 41.05], [2.59, 2.54, 40.78], [0.27, 14.17, 40.31], [-1.52, 12.81, 40.04], [6.93, 5.05, 39.99], [-4.74, 9.33, 39.86], [-0.41, 1.06, 39.79], [1.86, 12.36, 39.22], [1.09, 1.18, 39.11], [-3.99, 13.29, 38.91], [-1.64, 10.01, 38.87], [-2.39, 12.77, 38.56], [-3.29, 8.12, 38.33], [-1.83, 5.96, 37.92], [1.76, 11.84, 37.53], [-6.69, 9.62, 37.55], [0.24, 12.55, 37.2], [-3.97, 9.96, 37.24], [-4.87, 7.33, 36.89], [-5.49, 10.67, 36.91], [-1.91, 8.21, 36.52], [-0.44, 14.41, 36.16], [-1.32, 9.75, 35.99], [-1.96, 12.51, 35.54], [0.16, 0.88, 35.49], [-4.63, 12.99, 35.12], [-5.63, 10.17, 35.23], [-3.1, 13.16, 34.55], [1.0, 13.5, 34.28], [-2.93, 6.29, 34.14], [-2.18, 9.81, 34.47], [-4.14, 8.3, 34.16], [-6.37, 11.7, 33.65], [-0.35, 16.09, 33.18], [-0.1, 2.29, 33.17], [-2.96, 12.58, 33.02], [0.93, 12.58, 32.9], [-4.32, 10.16, 32.77], [2.54, 12.58, 32.46], [-2.61, 8.3, 32.41], [-0.08, 13.11, 31.75], [6.57, 4.81, 31.74], [-1.93, 10.6, 32.33], [6.94, 6.31, 30.78], [-4.83, 10.06, 31.02], [-6.23, 10.91, 31.16], [-3.69, 11.29, 30.49]], "relaxed_positions_A": [[-1.96, 10.11, 7.88], [-3.91, 5.73, 7.15], [-3.91, 7.0, 9.27], [-1.95, 8.34, 9.41], [-1.95, 9.71, 11.37], [-3.91, 5.6, 11.31], [-3.91, 7.0, 13.29], [-1.96, 8.34, 13.29], [-1.96, 9.68, 15.25], [3.91, 11.12, 15.25], [-3.91, 7.0, 17.2], [-1.96, 8.34, 17.2], [-1.96, 9.68, 19.16], [3.91, 11.12, 19.16], [-3.91, 7.0, 21.12], [-1.96, 8.34, 21.12], [-1.96, 9.68, 23.07], [3.91, 11.12, 23.07], [-3.84, 7.06, 24.97], [-1.88, 8.38, 25.04], [-1.9, 9.69, 27.04], [-3.87, 5.57, 26.89], [-3.7, 7.29, 28.49], [-1.85, 8.49, 29.11], [5.87, 4.55, 7.88], [-3.91, 11.29, 7.15], [-3.91, 12.56, 9.27], [-1.95, 13.91, 9.41], [-1.95, 15.27, 11.37], [-3.91, 11.16, 11.31], [-3.91, 12.56, 13.29], [-1.96, 13.9, 13.29], [-1.96, 15.24, 15.25], [-3.91, 11.12, 15.25], [-3.91, 12.56, 17.2], [-1.96, 13.9, 17.2], [-1.96, 15.24, 19.16], [-3.91, 11.12, 19.16], [-3.91, 12.56, 21.12], [-1.96, 13.9, 21.12], [-1.96, 15.24, 23.07], [-3.91, 11.12, 23.07], [-3.92, 12.58, 25.01], [-1.99, 13.94, 25.03], [-2.06, 15.12, 27.1], [-3.88, 11.1, 26.92], [-4.04, 12.48, 28.9], [-2.16, 13.95, 29.14], [1.96, 4.55, 7.88], [0.0, 0.17, 7.15], [0.01, 1.43, 9.27], [1.96, 2.78, 9.41], [1.96, 4.15, 11.37], [0.0, 0.04, 11.31], [0.0, 1.44, 13.29], [1.96, 2.78, 13.29], [1.96, 4.12, 15.25], [0.0, 0.0, 15.25], [0.0, 1.44, 17.2], [1.96, 2.78, 17.2], [1.96, 4.12, 19.16], [0.0, 0.0, 19.16], [0.0, 1.44, 21.12], [1.96, 2.78, 21.12], [1.96, 4.12, 23.07], [0.0, 0.0, 23.07], [-0.02, 1.43, 25.05], [1.94, 2.78, 25.06], [1.94, 4.01, 27.12], [-0.09, 16.58, 26.98], [0.04, 1.55, 28.7], [1.93, 2.77, 29.17], [1.96, 10.11, 7.88], [0.0, 5.73, 7.15], [0.01, 7.0, 9.27], [1.96, 8.34, 9.41], [1.96, 9.71, 11.37], [0.0, 5.6, 11.31], [0.0, 7.0, 13.29], [1.96, 8.34, 13.29], [1.96, 9.68, 15.25], [0.0, 5.56, 15.25], [0.0, 7.0, 17.2], [1.96, 8.34, 17.2], [1.96, 9.68, 19.16], [0.0, 5.56, 19.16], [0.0, 7.0, 21.12], [1.96, 8.34, 21.12], [1.96, 9.68, 23.07], [0.0, 5.56, 23.07], [0.05, 6.99, 25.05], [1.97, 8.37, 25.0], [1.9, 9.8, 26.88], [0.12, 5.65, 27.09], [0.32, 7.35, 28.88], [2.05, 8.88, 28.93], [-5.87, 10.11, 7.88], [0.0, 11.29, 7.15], [0.01, 12.56, 9.27], [-5.86, 8.34, 9.41], [-5.86, 9.71, 11.37], [0.0, 11.16, 11.31], [0.0, 12.56, 13.29], [1.96, 13.9, 13.29], [-5.87, 9.68, 15.25], [0.0, 11.12, 15.25], [0.0, 12.56, 17.2], [1.96, 13.9, 17.2], [-5.87, 9.68, 19.16], [0.0, 11.12, 19.16], [0.0, 12.56, 21.12], [1.96, 13.9, 21.12], [-5.87, 9.68, 23.07], [0.0, 11.12, 23.07], [-0.06, 12.57, 25.04], [1.95, 13.86, 24.95], [-5.87, 9.77, 26.75], [-0.01, 11.26, 27.1], [-0.12, 12.85, 29.06], [2.02, 13.95, 28.66], [-1.96, 4.55, 7.88], [3.91, 5.73, 7.15], [3.92, 7.0, 9.27], [-1.95, 2.78, 9.41], [-1.95, 4.15, 11.37], [3.92, 5.6, 11.31], [3.91, 7.0, 13.29], [5.87, 8.34, 13.29], [-1.96, 4.12, 15.25], [3.91, 5.56, 15.25], [3.91, 7.0, 17.2], [5.87, 8.34, 17.2], [-1.96, 4.12, 19.16], [3.91, 5.56, 19.16], [3.91, 7.0, 21.12], [5.87, 8.34, 21.12], [-1.96, 4.12, 23.07], [3.91, 5.56, 23.07], [3.91, 6.97, 25.08], [-1.95, 2.8, 25.08], [-1.84, 4.26, 26.99], [3.86, 5.54, 27.08], [3.83, 7.42, 28.64], [-1.89, 2.86, 28.92], [6.32, 5.93, 50.36], [0.95, 7.87, 49.8], [0.06, 9.26, 49.96], [3.63, 7.5, 49.97], [4.78, 5.9, 48.78], [4.04, 8.89, 49.09], [2.62, 3.16, 49.16], [5.54, 8.09, 48.55], [0.14, 4.08, 48.33], [-0.1, 9.47, 48.19], [1.77, 3.94, 48.03], [-1.61, 15.23, 47.85], [2.41, 5.47, 47.9], [3.03, 8.77, 47.72], [1.17, 7.54, 47.42], [-0.91, 10.99, 46.73], [5.06, 6.64, 46.52], [-2.34, 12.87, 46.72], [1.77, 3.22, 46.53], [-1.83, 14.42, 46.42], [0.59, 9.04, 45.73], [-0.39, 6.12, 45.64], [2.58, 7.08, 45.49], [4.73, 3.9, 45.54], [4.13, 6.63, 45.05], [3.19, 10.37, 44.9], [4.68, 8.2, 44.48], [0.44, 8.52, 44.09], [-0.18, 11.86, 44.1], [-1.08, 9.23, 43.75], [2.54, 3.85, 43.79], [1.64, 9.57, 43.44], [1.02, 4.57, 43.46], [-3.23, 13.23, 43.07], [-1.77, 2.72, 42.66], [5.15, 3.64, 42.43], [4.41, 6.39, 42.13], [-1.07, 5.9, 42.08], [1.67, 6.88, 41.89], [0.92, 4.04, 41.78], [3.18, 7.0, 41.21], [-0.32, 9.85, 41.15], [3.67, 8.57, 41.02], [4.29, 3.59, 40.95], [2.5, 10.58, 40.68], [0.18, 5.52, 40.22], [-1.61, 4.16, 39.94], [-0.99, 7.52, 39.89], [3.0, 6.24, 39.76], [-0.5, 9.09, 39.69], [1.77, 3.71, 39.12], [1.0, 9.21, 39.01], [3.75, 10.2, 38.81], [6.09, 6.92, 38.78], [-2.48, 4.12, 38.46], [4.45, 5.03, 38.24], [-1.92, 14.0, 37.83], [1.67, 3.19, 37.44], [1.05, 6.53, 37.45], [0.14, 3.9, 37.1], [3.76, 6.87, 37.14], [2.86, 4.24, 36.79], [2.24, 7.58, 36.81], [5.82, 5.12, 36.42], [-0.56, 5.68, 35.97], [6.37, 6.69, 35.81], [-2.28, 3.9, 35.39], [0.18, 9.1, 35.48], [2.87, 10.03, 35.11], [2.11, 7.07, 35.15], [4.35, 10.05, 34.41], [0.7, 4.19, 34.55], [-2.8, 14.45, 34.55], [5.38, 6.68, 34.39], [3.67, 5.22, 34.19], [1.31, 8.57, 33.59], [-0.4, 7.01, 33.67], [0.29, 10.85, 33.08], [4.15, 9.19, 33.01], [0.68, 3.59, 33.02], [2.41, 6.41, 32.63], [2.26, 3.52, 32.6], [4.77, 4.99, 32.25], [-0.4, 4.34, 32.03], [-1.14, 7.13, 32.13], [5.71, 7.83, 31.62], [-0.29, 8.54, 31.74], [2.53, 5.77, 31.03], [1.05, 6.33, 30.41], [3.76, 6.92, 30.52], [-1.51, 8.71, 50.36], [-6.87, 10.65, 49.8], [0.06, 0.92, 49.96], [-4.19, 10.28, 49.97], [-3.04, 8.68, 48.78], [-3.78, 11.67, 49.09], [2.62, 11.5, 49.16], [-2.29, 10.87, 48.55], [0.14, 12.42, 48.33], [-0.1, 1.12, 48.19], [1.77, 12.28, 48.03], [-1.61, 6.89, 47.85], [-5.41, 8.25, 47.9], [-4.79, 11.55, 47.72], [-6.65, 10.33, 47.42], [-0.91, 2.64, 46.73], [-2.77, 9.42, 46.52], [-2.34, 4.53, 46.72], [1.77, 11.56, 46.53], [-1.83, 6.08, 46.42], [0.59, 0.7, 45.73], [-0.39, 14.46, 45.64], [-5.24, 9.87, 45.49], [-3.09, 6.68, 45.54], [-3.7, 9.41, 45.05], [3.19, 2.03, 44.9], [-3.15, 10.99, 44.48], [0.44, 0.17, 44.09], [-0.18, 3.52, 44.1], [6.75, 6.45, 43.75], [2.54, 12.2, 43.79], [1.64, 1.22, 43.44], [1.02, 12.91, 43.46], [-3.23, 4.89, 43.07], [-1.77, 11.06, 42.66], [-2.67, 6.42, 42.43], [-3.41, 9.17, 42.13], [-1.07, 14.25, 42.08], [-6.15, 9.66, 41.89], [0.92, 12.39, 41.78], [-4.65, 9.78, 41.21], [-0.32, 1.51, 41.15], [-4.16, 11.35, 41.02], [-3.54, 6.37, 40.95], [2.5, 2.23, 40.68], [0.18, 13.86, 40.22], [-1.61, 12.51, 39.94], [6.84, 4.74, 39.89], [-4.83, 9.02, 39.76], [-0.5, 0.75, 39.69], [1.77, 12.05, 39.12], [1.0, 0.87, 39.01], [-4.08, 12.98, 38.81], [-1.74, 9.7, 38.78], [-2.48, 12.46, 38.46], [-3.38, 7.81, 38.24], [-1.92, 5.66, 37.83], [1.67, 11.53, 37.44], [-6.78, 9.31, 37.45], [0.14, 12.24, 37.1], [-4.06, 9.65, 37.14], [-4.96, 7.02, 36.79], [-5.58, 10.36, 36.81], [-2.0, 7.9, 36.42], [-0.56, 14.12, 36.02], [-1.42, 9.47, 35.9], [-2.02, 12.19, 35.43], [0.12, 0.66, 35.41], [-4.67, 12.51, 34.88], [-5.8, 9.78, 35.17], [-3.14, 12.83, 34.4], [0.54, 13.48, 33.56], [-2.94, 6.01, 34.07], [-2.23, 9.47, 34.39], [-4.16, 8.15, 34.04], [-6.43, 11.23, 33.45], [-0.63, 15.98, 33.23], [0.06, 2.03, 32.96], [-2.82, 12.42, 32.84], [0.85, 12.28, 32.48], [-4.29, 9.95, 32.88], [2.49, 12.32, 32.25], [-2.69, 7.97, 32.31], [0.0, 12.48, 31.04], [6.37, 4.54, 31.77], [-2.32, 10.27, 32.03], [6.68, 5.97, 30.82], [-5.12, 9.58, 30.59], [-6.53, 10.32, 31.1], [-4.05, 10.95, 30.22]], "largest_force_eV_per_A": 0.049}, "notes_on_the_results": {"warnings": ["Bi₂Se₃O₁₀'s bare levels, and so the dipole, are those of its partly filled plane, and may be far from a real surface's. So may the line-up, where the crystals hardly bond.", "The joined cell has rearranged, moving an atom of O in Bi₂Se₃O₁₀ by 1.2 Å, and another search could end elsewhere.", "Alone, the slab of Bi₂Se₃O₁₀ has rearranged, moving an atom of O by 1.7 Å. Its bare levels are that slab's, and the work is measured against it.", "The comparison with measurements had no search of the whole zone, and took every spin–orbit shift from r²SCAN, so it doesn't test how the edges of Bi₂Se₃O₁₀ are found here."]}, "run_times": ["structure search with the learned potential PET-MAD and D3 (324 atoms): 1,756 s on 16 vCPUs (AMD EPYC).", "r²SCAN+rVV10 potentials and edges of a bulk crystal in our DFT code, 2 runs (4 to 30 atoms): 7 to 12 s each on 16 vCPUs (AMD EPYC, Intel Xeon).", "HSE06 band edges of a bulk crystal in our DFT code (4 atoms): 6 s on 16 vCPUs (AMD EPYC).", "HSE06 band edges of a bulk crystal in our DFT code (30 atoms): 10 s on 60 vCPUs (AMD EPYC).", "r²SCAN+rVV10 relaxation of a slab in our DFT code, 6 runs (144 to 324 atoms): 181 to 3,988 s each on 16 vCPUs (AMD EPYC, Intel Xeon).", "r²SCAN+rVV10 single point of a slab in our DFT code, 5 runs (144 to 324 atoms): 126 to 532 s each on 16 vCPUs (AMD EPYC).", "HSE06 band edges of Ga₂AsP, at listed points and over the zone, in our DFT code (4 atoms): 11 s on 16 vCPUs (Intel Xeon).", "HSE06 band edges of Bi₂Se₃O₁₀, at listed points and over the zone, in our DFT code (30 atoms): 31 s on 16 vCPUs (Intel Xeon).", "HSE06 band edges of Bi₂Se₃O₁₀ over the zone, without and with spin–orbit coupling, each started from r²SCAN, in our DFT code (30 atoms): 659 s on 16 vCPUs (Intel Xeon)."]}